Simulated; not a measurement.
{"title": "Diffusion of Br through ordered TiAlN₂, as an interstitial", "series": ["Br in conducting nitrides, between the sites", "Light impurities in ordered TiAlN₂, between the sites"], "method": "Plane-wave PAW DFT in VASP 6.6.1, in a neutral periodic cell of the ideal crystal, of fixed size, with no spin–orbit coupling. The supercells have no spin, though PBEsol tested the guest's main structures for a moment. The learned potentials PET-OMat-S 1.0 and PET-MAD-S 1.6 proposed structures and shaped the optimiser's steps, and give none of the values. r²SCAN relaxed them with quicker settings: a coarse 2×2×2 k-mesh, a smearing of 0.2 eV, a cutoff of 400 eV, and softer PAW datasets, some with fewer semicore shells. Those also gave the guest's force constants, by central differences with the host held still. Its final energies are single points at 500 eV, with the recommended or harder datasets, on a 5×5×5 mesh in the coarse mesh's density (Harris's energy), extrapolated from a smearing of 0.1 eV to none. For those each structure was given any symmetry that it had within 0.1 Å, and stretched to those datasets' lattice, which was relaxed at 800 eV. r²SCAN+rVV10, PBEsol and RPBE gave single points at those structures on the coarse mesh, stretched to each one's own lattice (for r²SCAN+rVV10 only to first order, by the pressure), and take r²SCAN's correction for the mesh and its force constants. Each relaxed its own gases and elements.", "search": "Between them the potentials found 45 forms and tried 248 paths. r²SCAN's runs on those that could matter numbered 69 for single points, 2 for relaxations and 5 for searches for saddles. Each new saddle that converged was followed down to its ends. Twenty random cases were searched again, harder and from another seed but with the same potentials. They gave no path that was over 0.02 eV (1%) lower. The guest may push out a host atom that stays near, but the crystal has no other defect. In a real film, grain boundaries are often much faster than the lattice.", "definitions": "A migration barrier is the highest saddle of the lowest path found on which the guest can travel without end in those directions, over its lowest form. Directions are on the conventional cell's three axes. The diffusivity is a lone interstitial's, from harmonic transition-state theory for each hop found, summed over the crystal's network of them. It counts only the guest's own vibrations, and leaves out the host's, tunnelling, recrossing, expansion, melting and changes of phase. The theory fails where a barrier is under a few kT, and an error of 0.1 eV is 0.75 decades at 400 °C. The activation energy and D₀ are those of the tangent to ln D against 1/kT. The permeability is the interstitials' steady flux times a film's thickness, with 1 bar of each named gas on one side and no guest on the other. It assumes a dilute solution, surfaces in equilibrium with the gases, and that no compound of the guest forms, so under a reactive gas it's only a coefficient, to be scaled down to the guest's real activity. A relaxation volume is the defect's swelling of the crystal at a fixed shape: the rise in the cell's pressure times its volume, over the bulk modulus for an even scaling of the perfect crystal. A free crystal's can differ much where the crystal is anisotropic or its atoms shift under pressure, and a small one even in sign. The strain energy is roughly what the even swelling would release, and hasn't been taken off.", "known_errors": "We found no sound measurement for this sort of guest and host, so these values are unchecked. In tests, a still finer mesh moved barriers by up to 0.04 eV (3%) in eight cases, harder datasets at 600 eV by up to 0.01 eV (1%) in six, and a self-consistent density by as much in five. The fine mesh's own correction can be 0.2 eV (about 10%), so the path that the coarse one chose may not be quite the lowest. The cell's size wasn't tested. Relaxation volumes come from the coarse mesh, and were up to 12% off for five interstitials, and probably about 20% for copper's vacancy, though one doubtful test gave 50%. A hop that seemed to lie well under the highest had only one single point, which can miss its top.", "doubts": ["Some of these results are doubtful; see the notes after them."], "host": {"name": "ordered TiAlN₂", "structure": "rock salt with its two metals in the γ-LiFeO₂ order, as a model of the random alloy", "space_group": "I4_1/amd (141)", "r²SCAN lattice constants, Å": [4.155, 4.155, 8.318], "r²SCAN bulk modulus, under a uniform stretch with no relaxation, GPa": 278, "supercell": "128 sites, about 12 Å or more from their images", "formation energy, eV per atom": {"r²SCAN": -1.56, "r²SCAN+rVV10": -1.63, "PBEsol": -1.52, "RPBE": -1.14}, "r²SCAN mean Bader charges, e": {"Ti": 1.82, "Al": 2.46, "N": -2.14}}, "traps": "In r²SCAN, the Al vacancy binds this guest by 2.13 eV. That vacancy isn't a plain one: when alone a host atom takes another element's site, and with the guest a host atom takes another element's site. In r²SCAN, the N vacancy binds this guest by 6.22 eV. In r²SCAN, the Ti vacancy binds this guest by 2.18 eV. That vacancy isn't a plain one: when alone a host atom takes another element's site, and with the guest a host atom takes another element's site. With vacancies in equilibrium, r²SCAN has at most about 10^-15 of the guests as interstitials at 400 °C. So a measured diffusivity would be that much lower, unless the guest moves faster with vacancies, which wasn't calculated. Such traps lower the effective diffusivity, but not the steady permeation by interstitials.", "values": {"migration barrier within the (0 0 1) plane, eV": {"static": {"r²SCAN": 4.1, "r²SCAN+rVV10": 4.15, "PBEsol": 4.07, "RPBE": 3.66}, "with zero-point energies": {"r²SCAN": 4.09, "r²SCAN+rVV10": 4.15, "PBEsol": 4.06, "RPBE": 3.66}}, "migration barrier in all three dimensions, eV": {"static": {"r²SCAN": 4.65, "r²SCAN+rVV10": 4.71, "PBEsol": 4.52, "RPBE": 4.14}, "with zero-point energies": {"r²SCAN": 4.65, "r²SCAN+rVV10": 4.7, "PBEsol": 4.51, "RPBE": 4.13}}, "agreement": "r²SCAN, r²SCAN+rVV10, PBEsol and RPBE put the lowest static barrier from 3.66 to 4.15 eV, a spread of 12% of r²SCAN's value.", "directions": "At its barrier, travel within the (0 0 1) plane is by separate channels or layers that run different ways, and one guest keeps to one of them. They meet 4.65 eV over the lowest form, in r²SCAN with the quicker settings.", "diffusivity in the fastest direction": {"direction, in r²SCAN at 400 °C": "within the (0 0 1) plane", "log₁₀ D, with D in m²/s": {"100 °C": {"r²SCAN": -62.8, "r²SCAN+rVV10": -63.5, "PBEsol": -62.5, "RPBE": -56.9}, "400 °C": {"r²SCAN": -38.2, "r²SCAN+rVV10": -38.6, "PBEsol": -38.0, "RPBE": -34.9}, "800 °C": {"r²SCAN": -26.8, "r²SCAN+rVV10": -27.0, "PBEsol": -26.7, "RPBE": -24.8}}, "activation energy at 400 °C, eV": {"r²SCAN": 4.09, "r²SCAN+rVV10": 4.14, "PBEsol": 4.06, "RPBE": 3.65}, "log₁₀ D₀ at 400 °C, with D₀ in m²/s": {"r²SCAN": -7.6, "r²SCAN+rVV10": -7.6, "PBEsol": -7.6, "RPBE": -7.6}}, "diffusivity in the slowest direction": {"direction, in r²SCAN at 400 °C": "along [0 0 1]", "log₁₀ D, with D in m²/s": {"100 °C": {"r²SCAN": -69.3, "r²SCAN+rVV10": -70.0, "PBEsol": -67.6, "RPBE": -62.4}, "400 °C": {"r²SCAN": -41.3, "r²SCAN+rVV10": -41.7, "PBEsol": -40.4, "RPBE": -37.5}, "800 °C": {"r²SCAN": -28.4, "r²SCAN+rVV10": -28.6, "PBEsol": -27.8, "RPBE": -26.0}}, "activation energy at 400 °C, eV": {"r²SCAN": 4.64, "r²SCAN+rVV10": 4.69, "PBEsol": 4.51, "RPBE": 4.13}, "log₁₀ D₀ at 400 °C, with D₀ in m²/s": {"r²SCAN": -6.6, "r²SCAN+rVV10": -6.6, "PBEsol": -6.7, "RPBE": -6.6}}, "log₁₀ of the permeability in the fastest direction, in atoms m⁻¹ s⁻¹": {"under Br₂": {"100 °C": {"r²SCAN": -174.6, "r²SCAN+rVV10": -173.6, "PBEsol": -164.9, "RPBE": -162.1}, "400 °C": {"r²SCAN": -89.4, "r²SCAN+rVV10": -88.9, "PBEsol": -84.0, "RPBE": -82.5}, "800 °C": {"r²SCAN": -49.9, "r²SCAN+rVV10": -49.6, "PBEsol": -46.5, "RPBE": -45.5}}, "under HBr and H₂": {"100 °C": {"r²SCAN": -182.3, "r²SCAN+rVV10": -181.2, "PBEsol": -172.4, "RPBE": -168.9}, "400 °C": {"r²SCAN": -93.9, "r²SCAN+rVV10": -93.3, "PBEsol": -88.4, "RPBE": -86.5}, "800 °C": {"r²SCAN": -52.8, "r²SCAN+rVV10": -52.5, "PBEsol": -49.4, "RPBE": -48.2}}}}, "the lowest form, in r²SCAN": {"form": "The guest is on a site of N, 0.09 Å from its centre. Site with no atom of its own within 0.7 Å: N (2.9 Å from the guest). An atom of N (2.9 Å from the guest) lies off the sites, or shares one. An atom of N (2.9 Å from the guest) lies off the sites, or shares one.", "guest's nearest atoms' distances, Å": {"Al": [2.31, 2.37, 2.37], "Ti": [2.36, 2.39, 2.45], "N": [2.82, 2.82, 2.9, 2.93, 2.93, 2.94, 2.99, 2.99]}, "guest's Bader charge, e": -0.96, "guest's Bader volume, Å³": 17.5, "quanta of the guest's vibrations, meV": [29, 32, 37], "relaxation volume, Å³": 26.9, "strain energy of the fixed cell, eV": 0.54, "atoms around the guest (x y z from it, Å)": "Al 0.00 0.32 2.28; Ti 0.00 -2.32 -0.41; Al 2.37 0.07 -0.17; Al -2.37 0.07 -0.17; Ti 0.00 2.38 -0.22; Ti 0.00 0.07 -2.45; N 2.14 0.11 1.82; N -2.14 0.11 1.82; N 0.00 -1.50 2.48; N 2.10 -2.03 -0.29; N -2.10 -2.03 -0.29; N 0.00 -2.50 1.55; N -2.09 0.07 -2.13; N 2.09 0.07 -2.13; N 0.00 2.20 2.04; N -2.08 2.16 -0.26; N 2.08 2.16 -0.26; N 0.00 -2.00 -2.45; N 0.00 2.14 -2.36; Ti -2.00 -2.00 1.96; Ti 2.00 -2.00 1.96"}, "the highest saddle for travel within the (0 0 1) plane, in r²SCAN": {"on a hop in which": "an atom of N moves 1.62 Å and the guest moves 1.24 Å", "form": "The guest lies 0.8 Å from the nearest site, which is one of N. Site with no atom of its own within 0.7 Å: N (0.8 Å from the guest). An atom of N (2.2 Å from the guest) lies off the sites, or shares one.", "guest's nearest atoms' distances, Å": {"Al": [2.16, 2.19], "N": [2.18, 2.43, 2.57, 2.6], "Ti": [2.24, 2.6, 2.64]}, "guest's Bader charge, e": -0.8, "guest's Bader volume, Å³": 16.2, "quanta of the guest's vibrations, meV": [27, 38, 40], "relaxation volume, Å³": 32.7, "strain energy of the fixed cell, eV": 0.8, "atoms around the guest (x y z from it, Å)": "Al -0.64 0.89 -1.86; N -1.01 1.47 1.25; Al -0.61 -1.99 0.67; Ti 2.06 0.54 0.71; N -0.46 -1.89 -1.45; N 1.92 0.57 -1.61; Ti 1.62 -1.48 -1.40; N 1.91 -1.59 0.76; Ti -2.52 0.53 0.61; Ti -0.34 0.54 2.78; Al -0.13 2.85 0.54; N -2.47 0.53 -1.61; N -0.36 2.67 -1.38; N -0.36 -1.58 2.56; N -2.49 -1.61 0.71; N 1.78 2.61 0.72; Ti -2.43 -1.64 -1.52; N 1.73 0.52 2.82; Ti 1.81 2.56 -1.52"}, "the highest saddle for travel in all three dimensions, in r²SCAN": {"on a hop in which": "the guest moves 1.39 Å", "form": "The guest lies 1.29 Å from the nearest site, which is one of Al. Site with no atom of its own within 0.7 Å: Al (1.3 Å from the guest). An atom of Al (2.1 Å from the guest) lies off the sites, or shares one.", "guest's nearest atoms' distances, Å": {"N": [2.06, 2.19, 2.33, 2.56], "Al": [2.12, 2.5], "Ti": [2.24, 2.27]}, "guest's Bader charge, e": -0.5, "guest's Bader volume, Å³": 15.0, "quanta of the guest's vibrations across the path, meV": [37, 44], "relaxation volume, Å³": 32.5, "strain energy of the fixed cell, eV": 0.79, "atoms around the guest (x y z from it, Å)": "N -0.68 -1.54 1.20; Al -1.01 1.49 1.13; N -0.74 1.13 -1.72; Ti -0.59 -1.21 -1.80; Ti 1.75 -1.18 0.84; N 1.96 1.09 0.66; Al 1.79 1.01 -1.42; N 1.66 -1.13 -1.59; Ti -2.56 -1.15 0.71; N -2.69 1.03 0.57; N -0.50 1.00 2.78; Al -0.48 -1.04 2.91; Al -2.64 1.02 -1.46; N -2.58 -1.10 -1.55; N -0.49 3.17 0.78; Ti 1.64 1.00 2.71; Al -0.45 -3.29 0.69; Ti -0.51 3.07 -1.45; N -0.49 -3.16 -1.32; N 1.61 -1.08 2.90"}, "path": {"about": "These hops can be repeated without end, with any steps between forms that differ by under 0.35 Å, which are taken to have no barrier and aren't listed. Energies here are r²SCAN's with the quicker settings, which can be 0.1 eV or more off, over form A, which is the lowest. A form with no energy wasn't fully relaxed in DFT, and its shape may be a learned potential's.", "forms": {"A": {"energy, eV": 0.0, "form": "The guest is on a site of N, 0.09 Å from its centre. Site with no atom of its own within 0.7 Å: N (2.9 Å from the guest). An atom of N (2.9 Å from the guest) lies off the sites, or shares one. An atom of N (2.9 Å from the guest) lies off the sites, or shares one.", "guest's nearest atoms' distances, Å": {"Al": [2.31, 2.37, 2.37], "Ti": [2.36, 2.39, 2.45], "N": [2.82, 2.82, 2.9, 2.93, 2.93, 2.94, 2.99, 2.99]}}, "B": {"energy, eV": 0.04, "form": "The guest is on a site of N, 0.1 Å from its centre. Site with no atom of its own within 0.7 Å: N (2.7 Å from the guest). An atom of N (2.8 Å from the guest) lies off the sites, or shares one. An atom of N (2.8 Å from the guest) lies off the sites, or shares one.", "guest's nearest atoms' distances, Å": {"Al": [2.33, 2.4, 2.43], "Ti": [2.34, 2.34, 2.45], "N": [2.75, 2.83, 2.89, 2.94, 2.94, 2.97, 2.98, 2.98, 3.02, 3.02, 3.02]}}, "C": {"energy, eV": null, "form": "The guest is on a site of N, 0.23 Å from its centre. Site with no atom of its own within 0.7 Å: N (3.0 Å from the guest). An atom of N (2.3 Å from the guest) lies off the sites, or shares one. An atom of N (3.7 Å from the guest) lies off the sites, or shares one.", "guest's nearest atoms' distances, Å": {"Al": [2.25, 2.36, 2.51], "Ti": [2.34, 2.35, 2.35], "N": [2.35, 2.76, 2.8, 2.85, 2.86]}}, "D": {"energy, eV": null, "form": "The guest is on a site of N, 0.07 Å from its centre. Site with no atom of its own within 0.7 Å: N (3.0 Å from the guest). An atom of N (2.6 Å from the guest) lies off the sites, or shares one. An atom of N (3.4 Å from the guest) lies off the sites, or shares one.", "guest's nearest atoms' distances, Å": {"Al": [2.29, 2.31, 2.47], "Ti": [2.34, 2.36, 2.41], "N": [2.63, 2.77, 2.89, 2.89, 2.92, 2.94, 2.95, 2.97]}}, "E": {"energy, eV": null, "form": "The guest is on a site of N, 0.05 Å from its centre. Site with no atom of its own within 0.7 Å: N (3.0 Å from the guest). An atom of N (2.7 Å from the guest) lies off the sites, or shares one. An atom of N (3.4 Å from the guest) lies off the sites, or shares one.", "guest's nearest atoms' distances, Å": {"Al": [2.29, 2.32, 2.44], "Ti": [2.35, 2.35, 2.42], "N": [2.72, 2.78, 2.84, 2.9, 2.91, 2.93, 2.94, 2.97]}}, "F": {"energy, eV": null, "form": "The guest is on a site of N, 0.26 Å from its centre. An atom of N (2.4 Å from the guest) lies off the sites, or shares one.", "guest's nearest atoms' distances, Å": {"Al": [2.22, 2.25, 2.61], "Ti": [2.33, 2.37, 2.43], "N": [2.44, 2.67, 2.79, 2.83, 2.85, 2.86]}}, "G": {"energy, eV": null, "form": "The guest lies 1.47 Å from the nearest site, which is one of N.", "guest's nearest atoms' distances, Å": {"N": [2.08, 2.1, 2.42, 2.42], "Al": [2.18, 2.18], "Ti": [2.29, 2.3]}}}, "hops": [{"from": "A", "to": "B", "top, eV": null, "note": "No saddle was shown to join these forms. The path is a learned potential's or a straight one, which DFT checked only by single points."}, {"from": "B", "to": "C", "top, eV": null, "note": "No saddle was shown to join these forms. The path is a learned potential's or a straight one, which DFT checked only by single points."}, {"from": "C", "to": "D", "top, eV": null, "note": "No saddle was shown to join these forms. The path is a learned potential's or a straight one, which DFT checked only by single points."}, {"from": "D", "to": "E", "top, eV": null, "note": "No saddle was shown to join these forms. The path is a learned potential's or a straight one, which DFT checked only by single points."}, {"from": "E", "to": "F", "top, eV": null, "note": "No saddle was shown to join these forms. The path is a learned potential's or a straight one, which DFT checked only by single points."}, {"from": "F", "to": "G", "in which": "an atom of N moves 1.62 Å and the guest moves 1.24 Å", "top, eV": 4.09}, {"from": "G", "to": "F", "in which": "an atom of N moves 1.62 Å and the guest moves 1.24 Å", "top, eV": 4.09}, {"from": "F", "to": "E", "top, eV": null, "note": "No saddle was shown to join these forms. The path is a learned potential's or a straight one, which DFT checked only by single points."}, {"from": "E", "to": "D", "top, eV": null, "note": "No saddle was shown to join these forms. The path is a learned potential's or a straight one, which DFT checked only by single points."}, {"from": "D", "to": "C", "top, eV": null, "note": "No saddle was shown to join these forms. The path is a learned potential's or a straight one, which DFT checked only by single points."}, {"from": "C", "to": "B", "top, eV": null, "note": "No saddle was shown to join these forms. The path is a learned potential's or a straight one, which DFT checked only by single points."}, {"from": "B", "to": "A", "top, eV": null, "note": "No saddle was shown to join these forms. The path is a learned potential's or a straight one, which DFT checked only by single points."}]}, "notes_on_the_results": {"doubts": ["The fixed cell holds 0.54 eV of strain with the lowest interstitial, and in a larger one its energy would probably be lower by half of that or more.", "The fixed cell holds 0.80 eV of strain with the highest saddle, and in a larger one its energy would probably be lower by half of that or more.", "The fixed cell holds 0.79 eV of strain with the highest saddle of a further direction, and in a larger one its energy would probably be lower by half of that or more.", "At a limiting saddle it's mostly the host's atoms that move, so its prefactor assumes a quantum of 20 meV for them.", "So high a barrier has many rival paths, and may be too high."]}, "run_times": ["a perfect crystal, relaxed in r²SCAN in VASP, 4 runs (1 to 8 atoms): 50 to 2,509 s each on 32 vCPUs (AMD EPYC).", "a perfect crystal, relaxed in PBEsol in VASP, 3 runs (1 to 8 atoms): 27 to 818 s each on 32 vCPUs (AMD EPYC).", "a perfect crystal, relaxed in RPBE in VASP, 3 runs (1 to 8 atoms): 27 to 925 s each on 32 vCPUs (AMD EPYC).", "a perfect crystal, relaxed in r²SCAN+rVV10 in VASP, 3 runs (1 to 8 atoms): 52 to 1,733 s each on 32 vCPUs (AMD EPYC).", "a reference gas, relaxed in r²SCAN in VASP, with its vibrations, 4 runs (2 atoms): 171 to 351 s each on 16 vCPUs (AMD EPYC).", "a reference gas, relaxed in PBEsol in VASP, with its vibrations, 4 runs (2 atoms): 78 to 195 s each on 16 vCPUs (AMD EPYC).", "a reference gas, relaxed in RPBE in VASP, with its vibrations, 4 runs (2 atoms): 80 to 185 s each on 16 vCPUs (AMD EPYC).", "a reference gas, relaxed in r²SCAN+rVV10 in VASP, with its vibrations, 4 runs (2 atoms): 389 to 1,448 s each on 16 vCPUs (AMD EPYC).", "single points in r²SCAN and r²SCAN+rVV10 in VASP, with Bader charges by critic2, and r²SCAN's levels on the fine mesh, 5 runs (128 to 129 atoms): 3,148 to 8,588 s each on 32 vCPUs (AMD EPYC, Intel Xeon).", "a PBEsol single point in VASP, on the coarse mesh, 5 runs (128 to 129 atoms): 752 to 1,342 s each on 16 vCPUs (AMD EPYC, Intel Xeon).", "a RPBE single point in VASP, on the coarse mesh, 5 runs (128 to 129 atoms): 833 to 1,480 s each on 16 vCPUs (AMD EPYC, Intel Xeon).", "a search for forms and paths with the learned potential PET-OMat-S 1.0, which only proposes structures (129 atoms): 3,218 s on 8 vCPUs (AMD EPYC).", "a search for forms and paths with the learned potential PET-MAD-S 1.6, which only proposes structures (129 atoms): 4,918 s on 8 vCPUs (AMD EPYC).", "the choice of the next runs, with any further paths from the learned potential PET-OMat-S 1.0, 9 runs: 2 to 7 s each on 4 vCPUs (AMD EPYC, Intel Xeon).", "a r²SCAN single point in VASP, to screen a proposed structure, 69 runs (129 atoms): 558 to 1,281 s each on 16 vCPUs (AMD EPYC, Intel Xeon).", "a r²SCAN relaxation in VASP, with the guest's force constants, 2 runs (129 atoms): 1,522 to 1,953 s each on 32 vCPUs (AMD EPYC).", "a r²SCAN search for a saddle in VASP, with the guest's force constants and a descent to its ends, 4 runs (129 atoms): 3,210 to 4,100 s each on 32 vCPUs (AMD EPYC).", "a r²SCAN search for a saddle in VASP, from an elastic band, with the guest's force constants and a descent to its ends (129 atoms): 10,053 s on 32 vCPUs (Intel Xeon).", "PBEsol single points in VASP, with and without spin, 2 runs (129 atoms): 1,502 to 1,723 s each on 16 vCPUs (AMD EPYC, Intel Xeon)."]}